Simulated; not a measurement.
{"series": "The Σ17 (223)[1-10] symmetric tilt boundary in diamond crystals", "what_changes": "the crystal", "about": "These values are gathered from the members' own records, and the series may have further members that aren't given here. A pair of members is compared in the methods that have both. The methods disagree on it if two put it in opposite orders, each by more than any stated margin, and it's otherwise too close to tell if one is within that margin. Signs are counted likewise. A percentage is null where the mean size is within the margin. Agreement between methods doesn't show that they're right.", "quantities": [{"quantity": "the boundary's energy, in J/m²", "methods_and_checks": ["DFT at 0 K in the DFT code, on the lowest form that a search with potentials found, but for any that was set aside. r²SCAN relaxed it, and HSE06 and PBEsol are single points, scaled to their own bulk volumes. The parted faces keep the boundary's repeat, with no larger reconstruction, and may keep part of the boundary. A larger repeat or a further search may find a weaker cut. Our energies of semiconductors' boundaries have no lab check, as we found no usable measurement in Si or Ge."], "members": [{"member": "C", "note": "Few or none of the search's random starts led straight to this form, so a lower one may well exist.", "r²SCAN": 2.607, "HSE06": 2.628, "PBEsol": 2.483}, {"member": "Ge", "note": "Few or none of the search's random starts led straight to this form, so a lower one may well exist. The grains are distorted even in their middles (an atom's neighbours lie up to 0.21 Å from their places), so the two boundaries interact. ", "r²SCAN": 0.426, "HSE06": 0.391, "PBEsol": 0.363}, {"member": "Si", "note": "Few or none of the search's random starts led straight to this form, so a lower one may well exist. The grains are distorted even in their middles (an atom's neighbours lie up to 0.21 Å from their places), so the two boundaries interact. ", "r²SCAN": 0.498, "HSE06": 0.48, "PBEsol": 0.415}], "agreement": {"margin": 0.02, "all methods": {"on_each_member's_sign": {"agree": 3, "disagree": 0}, "on_each_pair's_order": {"agree": 3, "disagree": 0}}, "HSE06 against r²SCAN": {"on_each_member's_sign": {"agree": 3, "disagree": 0}, "on_each_pair's_order": {"agree": 3, "disagree": 0}, "mean_difference": -0.0107, "mean_absolute_difference_as_percent_of_the_mean_size": 2.1, "mean_absolute_difference_in_changes_between_members_as_percent_of_their_mean_size": 2.6}, "PBEsol against r²SCAN": {"on_each_member's_sign": {"agree": 3, "disagree": 0}, "on_each_pair's_order": {"agree": 3, "disagree": 0}, "mean_difference": -0.09, "mean_absolute_difference_as_percent_of_the_mean_size": 7.6, "mean_absolute_difference_in_changes_between_members_as_percent_of_their_mean_size": 2.8}}}, {"quantity": "the work of separation, in J/m²", "methods_and_checks": ["DFT at 0 K in the DFT code, on the lowest form that a search with potentials found, but for any that was set aside. r²SCAN relaxed it, and HSE06 and PBEsol are single points, scaled to their own bulk volumes. The parted faces keep the boundary's repeat, with no larger reconstruction, and may keep part of the boundary. A larger repeat or a further search may find a weaker cut. Our energies of semiconductors' boundaries have no lab check, as we found no usable measurement in Si or Ge."], "members": [{"member": "C", "note": "Few or none of the search's random starts led straight to this form, so a lower one may well exist.", "r²SCAN": 7.19, "HSE06": 7.92, "PBEsol": 7.91}, {"member": "Ge", "note": "Few or none of the search's random starts led straight to this form, so a lower one may well exist. The grains are distorted even in their middles (an atom's neighbours lie up to 0.21 Å from their places), so the two boundaries interact. ", "r²SCAN": 1.96, "HSE06": 1.93, "PBEsol": 1.8}, {"member": "Si", "note": "Few or none of the search's random starts led straight to this form, so a lower one may well exist. The grains are distorted even in their middles (an atom's neighbours lie up to 0.21 Å from their places), so the two boundaries interact. ", "r²SCAN": 2.72, "HSE06": 2.76, "PBEsol": 2.59}], "agreement": {"margin": 0.04, "all methods": {"on_each_member's_sign": {"agree": 3, "disagree": 0}, "on_each_pair's_order": {"agree": 3, "disagree": 0}}, "HSE06 against r²SCAN": {"on_each_member's_sign": {"agree": 3, "disagree": 0}, "on_each_pair's_order": {"agree": 3, "disagree": 0}, "mean_difference": 0.247, "mean_absolute_difference_as_percent_of_the_mean_size": 6.7, "mean_absolute_difference_in_changes_between_members_as_percent_of_their_mean_size": 14.5}, "PBEsol against r²SCAN": {"on_each_member's_sign": {"agree": 3, "disagree": 0}, "on_each_pair's_order": {"agree": 3, "disagree": 0}, "mean_difference": 0.143, "mean_absolute_difference_as_percent_of_the_mean_size": 8.5, "mean_absolute_difference_in_changes_between_members_as_percent_of_their_mean_size": 16.8}}}, {"quantity": "the excess volume, in Å³/Å²", "methods_and_checks": ["DFT at 0 K in the DFT code, on the lowest form that a search with potentials found, but for any that was set aside. r²SCAN relaxed it, and HSE06 and PBEsol are single points, scaled to their own bulk volumes. The parted faces keep the boundary's repeat, with no larger reconstruction, and may keep part of the boundary. A larger repeat or a further search may find a weaker cut. Our energies of semiconductors' boundaries have no lab check, as we found no usable measurement in Si or Ge."], "members": [{"member": "C", "note": "Few or none of the search's random starts led straight to this form, so a lower one may well exist.", "r²SCAN": 0.26}, {"member": "Ge", "note": "Few or none of the search's random starts led straight to this form, so a lower one may well exist. The grains are distorted even in their middles (an atom's neighbours lie up to 0.21 Å from their places), so the two boundaries interact. ", "r²SCAN": 0.24}, {"member": "Si", "note": "Few or none of the search's random starts led straight to this form, so a lower one may well exist. The grains are distorted even in their middles (an atom's neighbours lie up to 0.21 Å from their places), so the two boundaries interact. ", "r²SCAN": 0.22}]}]}